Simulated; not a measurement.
{"series": "Adsorption of the hydrides of Si, P, S and Cl on Si(100)-(2×1), with one H on each dimer atom, beyond DFT", "what_changes": "the element", "about": "These values are gathered from the members' own records, and the series may have further members that aren't given here. A pair of members is compared in the methods that have both. The methods disagree on it if two put it in opposite orders, each by more than any stated margin, and it's otherwise too close to tell if one is within that margin. Signs are counted likewise. A percentage is null where the mean size is within the margin. Agreement between methods doesn't show that they're right.", "quantities": [{"quantity": "adsorption energy, in eV", "methods_and_checks": ["Plane-wave PAW DFT, with one adsorbate in a periodic slab's cell. A learned potential proposed the poses, r²SCAN+rVV10 relaxed the best, and the other functionals took its lowest structure, which they relaxed again on metals and left as it was elsewhere, so another form may be lower in them. Each value is for the lowest structure found in which the adsorbate stays whole, counted from the clean slab and the free adsorbate, and is negative for binding. A member that reacted in every start, or in effect in its lowest structure, is missing. Reactions weren't searched for and no barrier was calculated, so a member with no remark on a lower product may be only metastable too. Members can also differ in their cell, as each one's coverage shows, and unlike surfaces in their slab's thickness and in how fully they're ended. The methods beyond DFT are single points on r²SCAN+rVV10's structures. The RPA takes the whole slab and PBEsol's orbitals, and rSE adds renormalised single excitations. A CCSD(T)-corrected value is RPA+rSE's on the slab, or failing that r²SCAN+rVV10's, plus CCSD(T)'s difference from it on a capped cluster."], "members": [{"member": "SiH4", "note": "0.8 per nm²; no bond to the surface; in r²SCAN+rVV10 its class is unchecked against measurements; in CCSD(T) its class is unchecked against measurements", "CCSD(T)-corrected": -0.21, "RPA+rSE": -0.21, "RPA": -0.15, "r²SCAN+rVV10": -0.19, "rev-vdW-DF2": -0.2, "RPBE-D3": -0.18, "HSE06-D3": -0.3, "ωB97M-V": -0.27}, {"member": "PH3", "note": "0.8 per nm²; no bond to the surface; in r²SCAN+rVV10 its class is unchecked against measurements; in CCSD(T) its class is unchecked against measurements", "CCSD(T)-corrected": -0.24, "RPA+rSE": -0.23, "RPA": -0.16, "r²SCAN+rVV10": -0.2, "rev-vdW-DF2": -0.21, "RPBE-D3": -0.17, "HSE06-D3": -0.32, "ωB97M-V": -0.29}, {"member": "H2S", "note": "0.8 per nm²; no bond to the surface; in r²SCAN+rVV10 its class is unchecked against measurements; in CCSD(T) its class is unchecked against measurements", "CCSD(T)-corrected": -0.21, "RPA+rSE": -0.21, "RPA": -0.14, "r²SCAN+rVV10": -0.19, "rev-vdW-DF2": -0.19, "RPBE-D3": -0.18, "HSE06-D3": -0.27, "ωB97M-V": -0.25}, {"member": "HCl", "note": "0.8 per nm²; no bond to the surface; in r²SCAN+rVV10 its class is unchecked against measurements; in CCSD(T) its class is unchecked against measurements", "CCSD(T)-corrected": -0.17, "RPA+rSE": -0.17, "RPA": -0.11, "r²SCAN+rVV10": -0.17, "rev-vdW-DF2": -0.17, "RPBE-D3": -0.16, "HSE06-D3": -0.22, "ωB97M-V": -0.19}], "agreement": {"margin": 0.05, "all methods": {"on_each_member's_sign": {"agree": 4, "disagree": 0}, "on_each_pair's_order": {"agree": 0, "disagree": 0, "too_close_to_tell": 6}}, "RPA+rSE against CCSD(T)-corrected": {"on_each_member's_sign": {"agree": 4, "disagree": 0}, "on_each_pair's_order": {"agree": 1, "disagree": 0, "too_close_to_tell": 5}, "mean_difference": 0.0025, "mean_absolute_difference_as_percent_of_the_mean_size": 1.2, "mean_absolute_difference_in_changes_between_members_as_percent_of_their_mean_size": null}, "RPA against CCSD(T)-corrected": {"on_each_member's_sign": {"agree": 4, "disagree": 0}, "on_each_pair's_order": {"agree": 0, "disagree": 0, "too_close_to_tell": 6}, "mean_difference": 0.0675, "mean_absolute_difference_as_percent_of_the_mean_size": 32.5, "mean_absolute_difference_in_changes_between_members_as_percent_of_their_mean_size": null}, "r²SCAN+rVV10 against CCSD(T)-corrected": {"on_each_member's_sign": {"agree": 4, "disagree": 0}, "on_each_pair's_order": {"agree": 0, "disagree": 0, "too_close_to_tell": 6}, "mean_difference": 0.02, "mean_absolute_difference_as_percent_of_the_mean_size": 9.6, "mean_absolute_difference_in_changes_between_members_as_percent_of_their_mean_size": null}, "rev-vdW-DF2 against CCSD(T)-corrected": {"on_each_member's_sign": {"agree": 4, "disagree": 0}, "on_each_pair's_order": {"agree": 0, "disagree": 0, "too_close_to_tell": 6}, "mean_difference": 0.015, "mean_absolute_difference_as_percent_of_the_mean_size": 7.2, "mean_absolute_difference_in_changes_between_members_as_percent_of_their_mean_size": null}, "RPBE-D3 against CCSD(T)-corrected": {"on_each_member's_sign": {"agree": 4, "disagree": 0}, "on_each_pair's_order": {"agree": 0, "disagree": 0, "too_close_to_tell": 6}, "mean_difference": 0.035, "mean_absolute_difference_as_percent_of_the_mean_size": 16.9, "mean_absolute_difference_in_changes_between_members_as_percent_of_their_mean_size": null}, "HSE06-D3 against CCSD(T)-corrected": {"on_each_member's_sign": {"agree": 4, "disagree": 0}, "on_each_pair's_order": {"agree": 1, "disagree": 0, "too_close_to_tell": 5}, "mean_difference": -0.07, "mean_absolute_difference_as_percent_of_the_mean_size": 33.7, "mean_absolute_difference_in_changes_between_members_as_percent_of_their_mean_size": null}, "ωB97M-V against CCSD(T)-corrected": {"on_each_member's_sign": {"agree": 4, "disagree": 0}, "on_each_pair's_order": {"agree": 1, "disagree": 0, "too_close_to_tell": 5}, "mean_difference": -0.0425, "mean_absolute_difference_as_percent_of_the_mean_size": 20.5, "mean_absolute_difference_in_changes_between_members_as_percent_of_their_mean_size": null}}}]}